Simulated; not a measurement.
{"property": "nucleation of a metal on a surface: a small cluster, flat against heaped", "metal": "Mn", "atoms": 5, "substrate": "bare β-Mo₂N(001)", "series": ["Mn clusters on bare β-Mo₂N(001), by the number of atoms", "Clusters of 5 atoms on bare β-Mo₂N(001), by the metal", "Clusters of 5 Mn atoms, by the substrate"], "slab": "The slab was cut from the bulk crystal, with 4 atomic layers. The lowest 2 are held at the bulk's places. Its cell has 96 atoms. In r²SCAN+rVV10 this slab is slightly lower with weak magnetic moments, which may be an artefact of the functional.", "method": "Plane-wave PAW DFT, with a dipole correction, a 3×3 k-mesh and 0.15 eV of Gaussian smearing, from which the energies are extrapolated to none. PBEsol (cutoff 510 eV) chose the structures. r²SCAN+rVV10 (510 eV) and RPBE (510 eV) relaxed those again wherever they give a value, with no wider search. All are on r²SCAN+rVV10's lattice. In the DFT code each final energy had a search for lower electronic states with collinear spins, which doesn't try every magnetic order. There is no spin–orbit, zero-point or thermal term, and no vibrations were calculated. The free atom is in each method's lowest state, which needn't be the real atom's.", "search": "The learned potentials PET-MAD-S v1.6.0 and PET-OMat-S v1.0.0 (with D3) and a third one relaxed 470 random, grown and altered starts, and any that split or came within 4.3 Å of its periodic image was dropped. PBEsol at 450 eV on a 2×2 k-mesh shifted off Γ began to relax 29 of their low structures, and went on with 9, of which 5 had the full settings. A potential also chose some of the relaxations' steps, but every structure here ends on DFT's own forces (at most 0.06 eV/Å, or 0.08 in the other relaxed methods).", "definitions": "A cluster is heaped if an atom sits on top of others, or stands over 1.2 Å above one and clearly further from the slab, so an upright one counts. Any other is called flat, and can be tilted, puckered or even three-dimensional. Either may be a saddle. One under which a bond of the slab has parted counts apart, as reacted. Reactions, alloying and defects weren't searched for. But for their difference, the energies are of the lower of flat and heaped, and a positive binding is a gain.", "known_errors": "This method missed our own marks against measurements. In r²SCAN+rVV10, dimers' binding on metals had a median error of 47% (0.09 eV; always guessing the measured median gives 34%), too strong in 6 of 14, with the right sign in 10 of 11 changes over 0.1 eV. Lone atoms' binding, nearly all on metals, had a median error of 26% (0.53 eV; always guessing the measured median gives 15%), too strong in 21 of 26, with the right sign in 48 of 62 changes over 0.1 eV. Whether the flat cluster of six is the lower gave the observed wetting in 50 of 59 pairs, and wrongly said 'wets' in 9 and 'does not wet' in 0, while guessing that metals alone are wetted gets 50. No nitride, silica or passivated face was among these. A search of twice the effort from another seed, on 25 random pairs of this sort, ended over 0.1 eV lower for 8 of 129 structures and as much higher for 1 (by at most 1.2 eV, or 11% of that one's binding against free atoms). It found 6 forms that the first hadn't, and missed 3. With a denser mesh (and a metal one layer thicker) or a wider sheet, the binding per atom of 12 clusters of four against free atoms moved by at most 0.09 eV (2%). Heaped less flat moved by at most 0.11 eV (10% of its mean size), but for one case whose new search missed the lowest heap, by 2.0 eV.", "doubts": ["Some of these results are doubtful; see the notes after them."], "energies_eV": {"heaped less flat, for the whole cluster (positive if flat is lower)": {"PBEsol": 0.47, "r²SCAN+rVV10": 0.68, "RPBE": 0.45}, "binding per atom, against lone adatoms": {"PBEsol": 0.38, "r²SCAN+rVV10": 0.44, "RPBE": 0.41}, "binding of the last atom, against a lone adatom": {"PBEsol": 0.44, "r²SCAN+rVV10": 0.54, "RPBE": 0.75}, "binding per atom, against free atoms": {"PBEsol": 3.74, "r²SCAN+rVV10": 3.29, "RPBE": 2.67}, "binding against two clusters, of 3 and 2 atoms": {"PBEsol": 1.13, "r²SCAN+rVV10": 1.06, "RPBE": 1.11}}, "agreement_on_the_sign": {"heaped less flat, for the whole cluster (positive if flat is lower)": "all 3 methods agree", "binding per atom, against lone adatoms": "all 3 methods agree"}, "reacted_over_the_lowest_intact_in_PBEsol_eV": -0.39, "structures_in_PBEsol": {"surface_cell_ang": [[12.01, 0.0], [0.0, 12.01]], "flat": {"shape": "planar", "raised_atoms": 0, "distances_between_neighbours_ang": [2.74, 2.74, 2.74, 2.74], "each_atom's_nearest_in_the_slab_ang": ["Mo 2.53, Mo 2.58, Mo 2.74, Mo 2.87", "Mo 2.53, Mo 2.58, Mo 2.74, Mo 2.86", "N 1.85", "Mo 2.53, Mo 2.58, Mo 2.74, Mo 2.86", "Mo 2.53, Mo 2.58, Mo 2.74, Mo 2.86"], "heights_over_the_clean_slab's_highest_atom_but_H_ang": [1.36, 1.36, 1.46, 1.36, 1.36], "largest_move_of_a_slab_atom_but_H_ang": 0.39, "bader_charge_e": 0.73, "atoms'_Hirshfeld_moments_muB": [3.8, 3.8, -3.0, 3.8, 3.8], "moment_of_the_cell_muB": 12.3, "work_function_eV": 3.93, "binding_within_the_cluster_lifted_off_and_frozen_eV": 4.74, "binding_of_that_frozen_cluster_to_the_slab_eV": 13.97, "distance_to_its_periodic_image_ang": 6.5, "atoms_from_its_middle_ang": ["Mn 2.74 -0.10 -0.02", "Mn 0.10 -2.74 -0.02", "Mn 0.00 0.00 0.08", "Mn -2.74 0.10 -0.02", "Mn -0.09 2.74 -0.02"], "nearest_slab_atoms_ang": ["N 0.00 0.00 -1.77", "Mo -1.51 1.52 -1.71", "Mo 1.51 -1.51 -1.72", "Mo -1.59 -1.59 -1.60", "Mo 1.59 1.59 -1.60", "Mo 1.48 -4.46 -1.65", "Mo -4.46 1.48 -1.65", "Mo -1.48 4.46 -1.65", "Mo 4.46 -1.48 -1.65", "Mo -4.48 -1.46 -1.68", "Mo -1.46 -4.48 -1.68", "Mo 1.46 4.48 -1.68", "Mo 4.48 1.46 -1.68", "N 3.08 -3.08 -1.45", "N -3.08 3.08 -1.45"]}, "heaped": {"shape": "three-dimensional", "raised_atoms": 1, "distances_between_neighbours_ang": [2.33, 2.34, 2.47, 2.48, 2.7, 2.7, 2.71, 2.71], "each_atom's_nearest_in_the_slab_ang": ["Mo 2.53, Mo 2.63, Mo 2.63, Mo 2.83", "N 1.91", "Mo 2.54, Mo 2.64, Mo 2.64, Mo 2.84", "N 1.90", "Mo 3.26"], "heights_over_the_clean_slab's_highest_atom_but_H_ang": [1.32, 1.56, 1.33, 1.56, 2.91], "largest_move_of_a_slab_atom_but_H_ang": 0.34, "bader_charge_e": 0.66, "atoms'_Hirshfeld_moments_muB": [3.3, 3.5, 3.3, 3.4, -3.2], "moment_of_the_cell_muB": 10.8, "work_function_eV": 4.02, "binding_within_the_cluster_lifted_off_and_frozen_eV": 7.42, "binding_of_that_frozen_cluster_to_the_slab_eV": 10.82, "distance_to_its_periodic_image_ang": 9.3, "atoms_from_its_middle_ang": ["Mn 1.35 1.34 -0.42", "Mn -1.36 1.35 -0.18", "Mn -1.34 -1.35 -0.40", "Mn 1.34 -1.35 -0.17", "Mn 0.01 0.01 1.17"], "nearest_slab_atoms_ang": ["N 1.58 -1.58 -2.05", "N -1.55 1.55 -2.06", "Mo 0.00 -0.01 -2.09", "Mo 0.08 3.04 -1.97", "Mo 3.05 0.06 -1.97", "Mo -3.04 -0.08 -1.96", "Mo -0.06 -3.05 -1.96", "Mo 2.99 2.97 -2.04", "Mo -2.98 -2.99 -2.04", "Mo -3.02 3.02 -2.12", "Mo 3.04 -3.04 -2.12"]}, "reacted": {"shape": "three-dimensional", "distances_between_neighbours_ang": [2.28, 2.37, 2.41, 2.52, 2.6, 2.63, 2.65, 2.66], "each_atom's_nearest_in_the_slab_ang": ["N 1.79", "Mo 3.18, N 3.56", "N 1.90", "Mo 2.50, Mo 2.62, Mo 2.63, Mo 2.83", "Mo 2.55, Mo 2.55, Mo 2.57, Mo 2.68"], "heights_over_the_clean_slab's_highest_atom_but_H_ang": [0.97, 2.69, 1.54, 1.22, 1.13], "slab_bonds_parted": {"Mo–N": 3}, "largest_move_of_a_slab_atom_but_H_ang": 1.79, "bader_charge_e": 0.59, "atoms'_Hirshfeld_moments_muB": [1.2, -3.2, 3.3, 3.3, 3.0], "moment_of_the_cell_muB": 7.5, "work_function_eV": 3.99, "distance_to_its_periodic_image_ang": 9.4, "atoms_from_its_middle_ang": ["Mn -1.22 1.21 -0.54", "Mn -0.22 0.11 1.18", "Mn 1.33 -1.28 0.03", "Mn 1.41 1.34 -0.29", "Mn -1.30 -1.38 -0.38"], "nearest_slab_atoms_ang": ["N -1.45 2.99 -0.52", "N 1.77 -1.63 -1.78", "Mo 0.19 -0.04 -1.97", "Mo -3.01 -0.08 -1.75", "Mo 0.07 -3.07 -1.76", "Mo 3.18 0.06 -1.75", "Mo 0.16 3.16 -1.71", "Mo -2.87 -3.00 -1.82", "Mo -2.84 3.10 -1.80", "Mo 3.12 2.98 -1.82", "Mo -1.40 1.56 -3.61", "Mo -1.44 -1.55 -3.58", "Mo 3.19 -3.06 -1.91", "Mo 1.70 1.57 -3.57", "N -1.39 -4.57 -1.51", "N -4.48 -1.56 -1.52"]}}, "lone_adatom": {"binding_against_the_free_atom_eV": {"PBEsol": 3.36, "r²SCAN+rVV10": 2.85, "RPBE": 2.27}, "in_PBEsol": {"each_atom's_nearest_in_the_slab_ang": ["Mo 2.57, Mo 2.57, Mo 2.58, Mo 2.58"], "heights_over_the_clean_slab's_highest_atom_but_H_ang": [1.15], "largest_move_of_a_slab_atom_but_H_ang": 0.07, "bader_charge_e": 0.07, "atoms'_Hirshfeld_moments_muB": [3.6], "moment_of_the_cell_muB": 3.2, "work_function_eV": 3.97}}, "free_atom's_unpaired_electrons": {"PBEsol": 5.0, "r²SCAN+rVV10": 5.0, "RPBE": 5.0}, "clean_slab_in_PBEsol": {"work_function_eV": 3.91}, "other_runs": "Those of the lone adatom, the clean slab and the other references are in this pair's record of two atoms, and each smaller cluster's in its own.", "notes_on_the_results": {"doubts": ["With 3 and 5 Mn a reacted structure lies lower in PBEsol, so the intact ones that the energies use are only metastable.", "The clean slab is magnetic in r²SCAN+rVV10, which may be an artefact, and the energies there include whatever of that magnetism the metal quenches."]}, "run_times": ["relaxations with a learned potential, and not DFT, 5 runs (101 atoms): 1 to 18 s each on one shared H100.", "search for a cluster's structures on the learned potential PET-MAD-S v1.6.0 (101 atoms): 936 s on 8 vCPUs (AMD EPYC).", "search for a cluster's structures on the learned potential PET-OMat-S v1.0.0 (101 atoms): 808 s on 8 vCPUs (AMD EPYC).", "PBEsol points of a first look at a cluster, in the DFT code, 6 runs (101 atoms): 155 to 345 s each on 16 vCPUs (AMD EPYC, AMD EPYC 9755, Intel Xeon).", "PBEsol points of a first look at a cluster (first steps chosen on PET-MAD-S v1.6.0, corrected to them), in the DFT code, 12 runs (101 atoms): 257 to 2,515 s each on 16 vCPUs (AMD EPYC, AMD EPYC 9755, Intel Xeon, Intel Xeon 6975P-C, Intel Xeon Platinum 8488C).", "PBEsol points of a first look at a cluster (first steps chosen on PET-OMat-S v1.0.0, corrected to them), in the DFT code, 11 runs (101 atoms): 142 to 1,607 s each on 16 vCPUs (AMD EPYC, AMD EPYC 9755, Intel Xeon, Intel Xeon 6975P-C, Intel Xeon Platinum 8488C).", "PBEsol points that relax a cluster, in the DFT code, 2 runs (101 atoms): 150 to 546 s each on 16 vCPUs (AMD EPYC, Intel Xeon).", "PBEsol points that relax a cluster (first steps chosen on PET-OMat-S v1.0.0, corrected to them), in the DFT code, 3 runs (101 atoms): 332 to 831 s each on 16 vCPUs (AMD EPYC, Intel Xeon).", "PBEsol points that relax a cluster (first steps chosen on PET-MAD-S v1.6.0, corrected to them), in the DFT code, 4 runs (101 atoms): 486 to 828 s each on 16 vCPUs (AMD EPYC).", "PBEsol points that relax a cluster, with the search for lower states (first steps chosen on PET-OMat-S v1.0.0, corrected to them), in the DFT code, 3 runs (101 atoms): 766 to 2,608 s each on 32 vCPUs (AMD EPYC, Intel Xeon).", "PBEsol points that relax a cluster, with the search for lower states, in the DFT code (101 atoms): 584 s on 32 vCPUs (AMD EPYC).", "PBEsol points that relax a cluster, with the search for lower states (first steps chosen on PET-MAD-S v1.6.0, corrected to them), in the DFT code (101 atoms): 2,399 s on 32 vCPUs (AMD EPYC).", "r²SCAN+rVV10 points that relax a cluster, with the search for lower states (first steps chosen on PET-OMat-S v1.0.0, corrected to them), in the DFT code, 2 runs (101 atoms): 1,508 to 3,477 s each on 32 vCPUs (AMD EPYC).", "RPBE points that relax a cluster, with the search for lower states (first steps chosen on PET-OMat-S v1.0.0, corrected to them), in the DFT code, 2 runs (101 atoms): 1,473 to 1,710 s each on 32 vCPUs (AMD EPYC).", "PBEsol single points of a cluster lifted off its slab, with the search for lower states, in the DFT code, 2 runs (5 atoms): 86 to 175 s each on 8 vCPUs (AMD EPYC)."]}